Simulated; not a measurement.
{"series": "Single impacts of an atom at 5 eV on bare W(110), along the normal, aimed at a point 0.1 Å from the highest W atom", "what_changes": "the projectile", "about": "These values are gathered from the members' own records, and the series may have further members that aren't given here. A pair of members is compared in the methods that have both. The methods disagree on it if two put it in opposite orders, each by more than any stated margin, and it's otherwise too close to tell if one is within that margin. Signs are counted likewise. A percentage is null where the mean size is within the margin. Agreement between methods doesn't show that they're right.", "quantities": [{"quantity": "the share of its energy that the projectile takes away, in %", "methods_and_checks": ["Each value is from one trajectory of a neutral atom into a slab at rest, by Born–Oppenheimer dynamics in VASP in the functional that is named. It hasn't been checked against measurements. The periodic cells are small, which can change what leaves and the damage. Such cells were tested against much larger ones with Ar, on a learned potential. Where either cell lost an atom off its top, both lost as many in about 70%. The counts of broken bonds differed by 28% of their mean. Bonds are judged by distance."], "members": [{"member": "H", "note": "In r²SCAN: The H is reflected, and keeps 4.91 eV (98.3% of its energy). Nothing else leaves within 74 fs. No bond is left broken or new. The share leaves out the H's loss to the metal's electrons, which may well be the larger.", "r²SCAN": 98.3}, {"member": "O", "note": "In r²SCAN: The O is reflected, and keeps 4.19 eV (83.8% of its energy). Nothing else leaves within 110 fs. No bond is left broken or new. Its own record lists a doubt.", "r²SCAN": 83.8}, {"member": "F", "note": "In r²SCAN: The F is reflected, and keeps 3.59 eV (71.8% of its energy). Nothing else leaves within 104 fs. No bond is left broken or new. Its own record lists a doubt.", "r²SCAN": 71.8}, {"member": "Cl", "note": "In r²SCAN: The Cl is reflected, and keeps 2.40 eV (48.0% of its energy). Nothing else leaves within 131 fs. No bond is left broken or new.", "r²SCAN": 48.0}]}, {"quantity": "the projectile's greatest depth beneath the host's highest atom, in Å", "methods_and_checks": ["Each value is from one trajectory of a neutral atom into a slab at rest, by Born–Oppenheimer dynamics in VASP in the functional that is named. It hasn't been checked against measurements."], "members": [{"member": "H", "r²SCAN": -1.09}, {"member": "O", "note": "Its own record lists a doubt.", "r²SCAN": -1.34}, {"member": "F", "note": "Its own record lists a doubt.", "r²SCAN": -1.39}, {"member": "Cl", "r²SCAN": -1.69}]}, {"quantity": "the greatest kinetic energy of any of the slab's atoms, in eV", "methods_and_checks": ["Each value is from one trajectory of a neutral atom into a slab at rest, by Born–Oppenheimer dynamics in VASP in the functional that is named. It hasn't been checked against measurements."], "members": [{"member": "H", "r²SCAN": 0.11}, {"member": "O", "note": "Its own record lists a doubt.", "r²SCAN": 1.27}, {"member": "F", "note": "Its own record lists a doubt.", "r²SCAN": 1.78}, {"member": "Cl", "r²SCAN": 2.6}]}, {"quantity": "the potential energy at the step with the greatest force on the projectile, in eV", "methods_and_checks": ["Single points in VASP on structures from one r²SCAN trajectory for each member, counted from the slab at rest and the projectile far away. All the methods share those structures, and what an impact leaves is partly chance, so their agreement doesn't make a jump between members a trend. No such energy has been checked against a measurement."], "members": [{"member": "H", "r²SCAN": 5.02, "r²SCAN+rVV10": 5.0, "PBEsol": 4.95, "RPBE": 5.3}, {"member": "O", "note": "Its own record lists a doubt.", "r²SCAN": 4.78, "r²SCAN+rVV10": 4.7, "PBEsol": 4.12, "RPBE": 5.43}, {"member": "F", "note": "Its own record lists a doubt.", "r²SCAN": 4.68, "r²SCAN+rVV10": 4.58, "PBEsol": 4.13, "RPBE": 5.36}, {"member": "Cl", "r²SCAN": 4.39, "r²SCAN+rVV10": 4.2, "PBEsol": 3.79, "RPBE": 5.04}], "agreement": {"margin": 0.2, "all methods": {"on_each_member's_sign": {"agree": 4, "disagree": 0}, "on_each_pair's_order": {"agree": 3, "disagree": 0, "too_close_to_tell": 3}}, "r²SCAN+rVV10 against r²SCAN": {"on_each_member's_sign": {"agree": 4, "disagree": 0}, "on_each_pair's_order": {"agree": 5, "disagree": 0, "too_close_to_tell": 1}, "mean_difference": -0.0975, "mean_absolute_difference_as_percent_of_the_mean_size": 2.1, "mean_absolute_difference_in_changes_between_members_as_percent_of_their_mean_size": 26.6}, "PBEsol against r²SCAN": {"on_each_member's_sign": {"agree": 4, "disagree": 0}, "on_each_pair's_order": {"agree": 5, "disagree": 0, "too_close_to_tell": 1}, "mean_difference": -0.47, "mean_absolute_difference_as_percent_of_the_mean_size": 10.0, "mean_absolute_difference_in_changes_between_members_as_percent_of_their_mean_size": 91.5}, "RPBE against r²SCAN": {"on_each_member's_sign": {"agree": 4, "disagree": 0}, "on_each_pair's_order": {"agree": 3, "disagree": 0, "too_close_to_tell": 3}, "mean_difference": 0.565, "mean_absolute_difference_as_percent_of_the_mean_size": 12.0, "mean_absolute_difference_in_changes_between_members_as_percent_of_their_mean_size": 60.3}}}]}